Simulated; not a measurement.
{"formula": "Ba2Rh3O9", "space_group": "I23", "property": "band gap", "method": {"name": "HSE06, without phonons or spin–orbit coupling", "program": "dft", "known_error": "In our tests HSE06 and r²SCAN disagreed on which magnets are half-metals, as on Co₂MnSi and Co₂FeSi, and we have no test of one spin's gap against measurement."}, "notes": ["HSE06 exaggerates a metal's splitting of the spins, and can make a half-metal of one that really has no such gap, or no moments.", "The calculation keeps the crystal's symmetry, so it could miss a gap that needs orbitals or charges to order, or atoms to pair.", "Spin–orbit coupling, which is left out, can open a gap in a partly filled 4d or 5d shell.", "An atomic sphere holds only a third to three quarters of a 4d or 5d ion's spin.", "The remaining notes are on the crystal's structure and ground state.", "Without a U, r²SCAN can turn an insulating oxide or halide with moments into a metal.", "r²SCAN can give a metal moments that are too large, or that the real one lacks, and can choose the wrong order."], "caution": "The crystal's structure or ground state is in some doubt; see the notes after the results.", "values": {"band_gap_eV": 0.0, "gap_of_one_spin_eV": 3.69, "sizes_of_the_largest_moments_within_atomic_spheres_μB": {"Rh": 0.72, "O": 0.34}}, "structure": {"cell": {"a": 9.4}, "sites": [["Ba", "8c", 0.188, 0.188, 0.188], ["Rh", "12e", 0.342, 0.5, 0], ["O", "12d", 0.3643, 0, 0], ["O", "24f", 0.0219, 0.3401, 0.7099]], "relaxed_in": "r²SCAN", "starting_structure": "a guess, made by putting other elements into another crystal's structure, and relaxing or resizing it with learned potentials"}, "ground_state": {"method": "r²SCAN", "program": "dft", "energy_above_hull_meV_per_atom": 10, "band_gap_eV": 0.0, "magnetic_order": "ferromagnetic", "kind_of_order_is_decided_in_this_method": false}, "notes_on_the_results": {"notes": ["It is a half-metal in HSE06: the majority spin has a gap of 3.69 eV, with the Fermi level about 0.8 eV above the gap's lower edge.", "In r²SCAN it is a half-metal too.", "The remaining notes are on the crystal's structure and ground state.", "The magnetic order is undecided, since the lowest states are too close to rank with confidence.", "The ground state leaves out spin–orbit coupling, which is strong on Rh, and can change or remove the moments, and with them the order and any gap."]}, "run_times": {"this_property": ["HSE06 single point with band energies (28 atoms, 32 k-points, bands at 5 k-points, spin-polarised): 2.7 min on 16 vCPUs (AMD EPYC).", "HSE06 single point with band energies (28 atoms, 32 k-points, bands at 5 k-points, spin-polarised): 91 s on 32 vCPUs (AMD EPYC).", "PBEsol+U single point, 4 runs (28 atoms, 2×2×2 k-mesh, spin-polarised): 9 to 27 s each on 4 vCPUs (AMD EPYC), summing to 73 s.", "PBEsol+U search for the lowest filling of the orbitals (28 atoms, 2×2×2 k-mesh, spin-polarised, light settings): 2.8 min on 4 vCPUs (AMD EPYC).", "Together these used 1.8 vCPU-hours."]}}